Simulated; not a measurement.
{"property": "segregation of a dopant, solute or vacancy to a planar fault", "host": "Ti", "host_structure": "hcp", "fault": "top of the slip by 1/3[-1 2 -1 0] on (1 0 -1 0)", "guest": "Hf on a site of Ti", "series": ["Guests on sites of Ti at the top of the slip by 1/3[-1 2 -1 0] on (1 0 -1 0) in hcp Ti"], "definition": "A segregation energy is that of the cell with the guest at a site, less that with it at the reference, 11.1 Å from the fault's middle. A negative one means that the fault binds the guest. The crystal has slipped by 0.35 of the vector, where its energy is highest, so a negative one lowers the barrier to slip.", "method": "r²SCAN, with plane waves and PAW, in a fixed periodic cell of 144 sites, in which the faults lie 23 Å apart and the guest 11.0 Å from its images. The learned potential PET-MAD, which knows no charge, relaxed 15 starts, with the guest or its neighbours pushed off each site. r²SCAN relaxed every atom, from each ideal site, keeping each start's symmetry, with each atomic plane's centre held sideways. The plane waves faded out smoothly about a cutoff of 360 eV, with Gaussian smearing of 0.2 eV, and energies are taken to zero width. It was relaxed on 3×3×1 k-points, and its energy is on 6×6×2. The DFT code's search for lower electronic states ran on each final structure, on the coarser mesh, and included magnetic ones. PBEsol and RPBE repeated the main sites as single points on r²SCAN's structures, at 330 and 330 eV. The structures were scaled by 0.989 for PBEsol and 1.011 for RPBE, which brings the pure host to that functional's own volume. There is no spin–orbit coupling, and no vibration or temperature. Neighbours are listed out to 3.51 Å, or to 1.22 times the nearest one's distance if that is more.", "known_errors": "These segregation energies haven't been checked against measurements. Wider or longer cells, or denser k-meshes, moved the energies of ten substitutional solutes in nonmagnetic elemental metals by 0.005 eV (5%) on average, and at most by 0.02. Larger cells weren't tried in compounds. A search with three times the starts and no symmetry changed one of 13 cases drawn at random, none of them an interstitial, by over 0.01 eV. That was Ni in TiN, by 0.06, which can leave its site in several directions. A metal's expansion is an estimate, corrected by the finer mesh's stress and a guessed stiffness, and can differ by 0.05 Å from its relaxed structure's.", "doubts": ["Some of these results are doubtful; see the notes after them."], "segregation_energy_on_the_site_nearest_the_fault's_middle_eV": {"PBEsol": -0.163, "RPBE": -0.184}, "sites": [{"height_ang": -0.81, "segregation_energy_eV": {"PBEsol": -0.163, "RPBE": -0.184}, "r2SCAN": {"without_the_guest": {"neighbours_ang": "1 Ti at 2.703, 6 Ti at 2.935, 2 Ti at 2.994, 2 Ti at 3.014, 2 Ti at 3.416", "moment_muB": -0.44}, "neighbours_ang": "1 Ti at 2.753, 1 Ti at 2.962, 2 Ti at 2.986, 2 Ti at 2.998, 2 Ti at 3.055, 1 Ti at 3.063, 2 Ti at 3.089, 2 Ti at 3.329", "move_off_the_site_ang": 0.09, "moment_muB": -0.01}}, {"height_ang": -1.85, "segregation_energy_eV": {"PBEsol": -0.013, "RPBE": -0.003}, "r2SCAN": {"without_the_guest": {"neighbours_ang": "1 Ti at 2.703, 2 Ti at 2.801, 2 Ti at 2.898, 6 Ti at 2.935", "moment_muB": 0.41}, "neighbours_ang": "1 Ti at 2.796, 2 Ti at 2.891, 2 Ti at 2.950, 3 Ti at 2.983, 2 Ti at 2.997, 1 Ti at 3.024", "move_off_the_site_ang": 0.1, "moment_muB": -0.09}}, {"height_ang": -3.42, "r2SCAN": {"without_the_guest": {"neighbours_ang": "2 Ti at 2.801, 4 Ti at 2.898, 2 Ti at 2.936, 2 Ti at 2.957, 2 Ti at 2.994", "moment_muB": 0.0}, "neighbours_ang": "2 Ti at 2.871, 2 Ti at 2.942, 2 Ti at 2.951, 1 Ti at 2.960, 1 Ti at 2.979, 1 Ti at 2.998, 2 Ti at 3.013, 1 Ti at 3.079", "move_off_the_site_ang": 0.03, "moment_muB": -0.01}}, {"height_ang": -9.42, "r2SCAN": {"without_the_guest": {"neighbours_ang": "2 Ti at 2.866, 4 Ti at 2.879, 6 Ti at 2.936", "moment_muB": -0.01}, "neighbours_ang": "2 Ti at 2.917, 4 Ti at 2.928, 4 Ti at 2.977, 2 Ti at 2.982", "move_off_the_site_ang": 0.0, "moment_muB": 0.0}}, {"height_ang": 11.1, "role": "the reference", "stands_at_eV": 0.0, "r2SCAN": {"without_the_guest": {"neighbours_ang": "2 Ti at 2.866, 4 Ti at 2.876, 4 Ti at 2.936, 2 Ti at 2.943", "moment_muB": -0.0}, "neighbours_ang": "2 Ti at 2.916, 4 Ti at 2.925, 2 Ti at 2.975, 4 Ti at 2.983", "move_off_the_site_ang": 0.01, "moment_muB": 0.0}}], "clean_fault_r2SCAN": {"energy_mJ_per_m2": 294, "expansion_along_the_normal_ang": 0.18, "volume_for_each_site_ang3": 17.45}, "perfect_crystal_r2SCAN": {"space_group": "P6_3/mmc (194)", "unstrained_cell_to_which_the_indices_refer": {"a_ang": 2.936, "b_ang": 2.936, "c_ang": 4.639, "alpha": 90.0, "beta": 90.0, "gamma": 120.0}, "bulk_modulus_at_fixed_shape_and_sites_GPa": 117}, "structures_r2SCAN": {"about": "The atoms are those nearest the guest, in Å from it, with z along the fault's normal.", "cell_ang": [[5.872, -9.278, 0.0], [5.872, 9.278, 0.0], [0.44, 0.0, 23.067]], "at_a_height_of_-0.81_ang": ["Hf 0.000 0.000 0.000", "Ti 0.424 0.000 2.720", "Ti 2.960 0.000 -0.103", "Ti -1.525 2.333 -1.072", "Ti -1.525 -2.333 -1.072", "Ti 1.468 2.338 -1.170", "Ti 1.468 -2.338 -1.170", "Ti -1.024 2.352 1.659", "Ti -1.024 -2.352 1.659", "Ti -3.057 0.000 -0.198", "Ti 1.462 0.000 -2.720", "Ti -1.508 0.000 -2.697", "Ti 1.855 2.324 1.496", "Ti 1.855 -2.324 1.496", "Ti -2.518 0.000 2.508", "Ti 3.317 0.000 2.588", "Ti -0.037 2.314 -3.609", "Ti -0.037 -2.314 -3.609", "Ti -0.016 4.611 -0.022", "Ti -0.016 -4.611 -0.022", "Ti 0.431 2.331 4.206", "Ti 0.431 -2.331 4.206", "Ti -4.010 -2.313 1.478", "Ti -4.010 2.313 1.478", "Ti 4.384 0.000 -2.694", "Ti -1.063 0.000 5.094", "Ti 2.909 2.329 -3.635", "Ti 2.909 -2.329 -3.635", "Ti -2.963 -2.318 -3.618", "Ti -2.963 2.318 -3.618"], "at_the_reference": ["Hf 0.000 0.000 0.000", "Ti 0.000 -2.354 -1.721", "Ti 0.000 2.354 -1.721", "Ti -1.502 -2.346 0.892", "Ti -1.502 2.346 0.892", "Ti 1.503 -2.346 0.891", "Ti 1.503 2.346 0.891", "Ti 2.975 0.000 0.020", "Ti -2.975 0.000 0.021", "Ti 1.496 0.000 2.581", "Ti -1.473 0.000 -2.594", "Ti 1.474 0.000 -2.593", "Ti -1.495 0.000 2.581", "Ti -2.921 -2.313 -1.673", "Ti -2.921 2.313 -1.673", "Ti 2.921 -2.313 -1.673", "Ti 2.921 2.313 -1.673", "Ti 0.000 -2.320 3.409", "Ti 0.000 2.320 3.409", "Ti 0.000 4.629 0.004", "Ti 0.000 -4.629 0.004", "Ti -1.475 -2.326 -4.231", "Ti -1.475 2.326 -4.231", "Ti 1.475 -2.326 -4.231", "Ti 1.475 2.326 -4.231", "Ti 4.415 -2.326 0.866", "Ti 4.415 2.326 0.866", "Ti 2.936 -2.324 3.433", "Ti 2.936 2.324 3.433", "Ti -2.936 -2.325 3.433"]}, "notes_on_the_results": {"doubts": ["r²SCAN gave the host's atoms moments of up to 0.64 μB, though it isn't a magnet, and magnetised the fault even without a guest. It tends to overstate metals' magnetism."]}, "run_times": ["r²SCAN relaxation of the perfect crystal, in the DFT code (2 atoms): 17 s on 8 vCPUs (AMD EPYC).", "r²SCAN single points of the perfect crystal, in the DFT code (18 atoms): 259 s on 8 vCPUs (AMD EPYC).", "r²SCAN relaxations and single points along a slip, in the DFT code, 2 runs (18 atoms): 1,032 to 3,156 s each on 16 vCPUs (AMD EPYC).", "a search of a guest's sites and forms on the learned potential PET-MAD (144 atoms): 29 s on 16 vCPUs (AMD EPYC).", "r²SCAN runs of the wide cell without a guest, in the DFT code, 2 runs (144 atoms): 147 to 595 s each on 16 vCPUs (AMD EPYC, Intel Xeon 6975P-C).", "r²SCAN relaxation and single point of a guest at one site, in the DFT code, 5 runs (144 atoms): 5,778 to 8,702 s each on 32 vCPUs (AMD EPYC, AMD EPYC 9755).", "PBEsol search for the perfect crystal's volume, in the DFT code (2 atoms): 5 s on 8 vCPUs (AMD EPYC).", "PBEsol single points on r²SCAN's structures, in the DFT code, 3 runs (144 atoms): 1,004 to 3,044 s each on 16 vCPUs (AMD EPYC, Intel Xeon).", "RPBE search for the perfect crystal's volume, in the DFT code (2 atoms): 7 s on 8 vCPUs (AMD EPYC).", "RPBE single points on r²SCAN's structures, in the DFT code, 3 runs (144 atoms): 1,898 to 4,084 s each on 16 vCPUs (AMD EPYC 9755, Intel Xeon)."]}